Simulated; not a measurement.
{"formula": "AuF2", "space_group": "Cmce", "property": "effective masses", "method": {"name": "r²SCAN+rVV10 without spin–orbit coupling or phonons, as the bare bands' conductivity masses, averaged over each edge's carriers at 300 K", "program": "The DFT code and BoltzTraP2 26.3.1", "known_error": "We have no test on magnets, whose masses depend strongly on the functional."}, "notes": ["The layers lie in the ac plane.", "A carrier's mass is the harmonic mean over directions.", "The distance to the next band is the least at one k-point, among the states within 0.1 eV of the edge.", "Spin–orbit coupling on its heavy atoms can change the masses markedly.", "The moments are held in their order, which a real crystal may have lost at 300 K. Another order, even of nearly the same energy, can halve or double a heavy mass.", "Coordinates of k are in the reciprocal axes of the conventional cell.", "The remaining notes are on the crystal's structure and ground state.", "Without a U, the gap in r²SCAN+rVV10 of a compound with moments on an open d shell can be several times too narrow.", "With spin–orbit coupling a gap in r²SCAN+rVV10 is usually too narrow, so it needn't be nearer the real one than the gap without.", "r²SCAN+rVV10 can choose the wrong magnetic order, or give one to a crystal that really has none."], "caution": "Some of these results are doubtful; see the notes after them.", "values": {"electron_mass_mₑ": 2.2, "electron_masses_by_direction_mₑ": {"along a": 1.2, "along c": 3.7, "along b": 4.8}, "electron_mass_within_layers_mₑ": 1.8, "electron_density_of_states_mass_mₑ": 4.3, "effective_density_of_conduction_states_at_300_K_per_cm3": 2.3e+20, "conduction_bottom_at": "near k = (0.5, 0, 0.5)", "distance_to_the_next_conduction_band_of_its_spin_eV": 3.17, "hole_mass_mₑ": 1.4, "hole_masses_by_direction_mₑ": {"along c": 0.7, "along a": 1.7, "along b": 13}, "hole_mass_within_layers_mₑ": 0.99, "hole_density_of_states_mass_mₑ": 2.3, "effective_density_of_valence_states_at_300_K_per_cm3": 8.5e+19, "valence_top_at": "zone-boundary point k = (0, 0, 0.5)", "distance_to_the_next_valence_band_of_its_spin_eV": 1.09}, "structure": {"cell": {"a": 5.908, "b": 5.921, "c": 5.088}, "sites": [["Au", "4a", 0, 0, 0], ["F", "8e", 0.25, 0.1309, 0.25]], "relaxed_in": "r²SCAN+rVV10", "starting_structure": "a guess, made by putting other elements into another crystal's structure, and relaxing or resizing it with learned potentials"}, "ground_state": {"method": "r²SCAN+rVV10", "program": "dft", "energy_above_hull_meV_per_atom": 71, "magnetic_order": "antiferromagnetic"}, "notes_on_the_results": {"notes": ["The gap of these bands, 0.71 eV, is well under HSE06's, 2.22, so their edges may be other states than the real ones, or have other shapes.", "The remaining notes are on the crystal's structure and ground state.", "The crystal's relaxation moved far from the starting structure."]}, "run_times": {"this_property": ["r²SCAN+rVV10 single point with band energies, 6 runs (6 atoms, 500 k-points, spin-polarised): from 9 s (bands at 299 k-points) to 23 s (bands at 320 k-points) on 16 vCPUs (Intel Xeon), summing to 1.7 min.", "BoltzTraP2, band interpolation and Boltzmann transport (6 atoms, 4 bands, 692 irreducible k-points): 15 s on 4 vCPUs (AMD EPYC).", "Together these used 28 vCPU-minutes."]}}